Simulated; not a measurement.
{"property": "segregation of a dopant, solute or vacancy to a planar fault", "host": "Rh", "host_structure": "fcc", "fault": "top of the slip by 1/6[1 1 -2] on (1 1 1)", "guest": "Ni on a site of Rh", "series": ["Guests on sites of Rh at the top of the slip by 1/6[1 1 -2] on (1 1 1) in fcc Rh"], "definition": "A segregation energy is that of the cell with the guest at a site, less that with it at the reference, 9.9 Å from the fault's middle. A negative one means that the fault binds the guest. The crystal has slipped by 0.56 of the vector, where its energy is highest, so a negative one lowers the barrier to slip.", "method": "r²SCAN, with plane waves and PAW, in a fixed periodic cell of 120 sites, in which the faults lie 22 Å apart and the guest 9.3 Å from its images. The learned potential PET-MAD, which knows no charge, relaxed 15 starts, with the guest or its neighbours pushed off each site. r²SCAN relaxed every atom, from each ideal site, keeping each start's symmetry, with each atomic plane's centre held sideways. The plane waves faded out smoothly about a cutoff of 480 eV, with Gaussian smearing of 0.2 eV, and energies are taken to zero width. It was relaxed on 4×4×1 k-points, and its energy is on 7×7×2. The DFT code's search for lower electronic states ran on each final structure, on the coarser mesh, and included magnetic ones. PBEsol and RPBE repeated the main sites as single points on r²SCAN's structures, at 360 and 360 eV. The structures were scaled by 0.995 for PBEsol and 1.014 for RPBE, which brings the pure host to that functional's own volume. There is no spin–orbit coupling, and no vibration or temperature. Neighbours are listed out to 3.28 Å, or to 1.22 times the nearest one's distance if that is more.", "known_errors": "These segregation energies haven't been checked against measurements. Wider or longer cells, or denser k-meshes, moved the energies of ten substitutional solutes in nonmagnetic elemental metals by 0.005 eV (5%) on average, and at most by 0.02. Larger cells weren't tried in compounds. A search with three times the starts and no symmetry changed one of 13 cases drawn at random, none of them an interstitial, by over 0.01 eV. That was Ni in TiN, by 0.06, which can leave its site in several directions. A metal's expansion is an estimate, corrected by the finer mesh's stress and a guessed stiffness, and can differ by 0.05 Å from its relaxed structure's.", "doubts": ["Some of these results are doubtful; see the notes after them."], "segregation_energy_on_the_site_nearest_the_fault's_middle_eV": {"r2SCAN": -0.058, "PBEsol": -0.093, "RPBE": -0.079}, "agreement": "The methods agree on the sign. They span 0.035, or 46% of their mean size.", "sites": [{"height_ang": -1.14, "segregation_energy_eV": {"r2SCAN": -0.058, "PBEsol": -0.093, "RPBE": -0.079}, "r2SCAN": {"without_the_guest": {"neighbours_ang": "2 Rh at 2.649, 3 Rh at 2.680, 6 Rh at 2.688, 1 Rh at 3.193", "bader_charge_e": -0.01}, "neighbours_ang": "2 Rh at 2.617, 2 Rh at 2.641, 2 Rh at 2.647, 2 Rh at 2.670, 3 Rh at 2.681, 1 Rh at 3.206", "move_off_the_site_ang": 0.02, "bader_charge_e": 0.24, "moment_muB": 0.74, "segregation_on_the_coarser_mesh_eV": -0.06}}, {"height_ang": -3.32, "segregation_energy_eV": {"r2SCAN": -0.029, "PBEsol": -0.004, "RPBE": -0.006}, "r2SCAN": {"without_the_guest": {"neighbours_ang": "3 Rh at 2.680, 9 Rh at 2.687", "bader_charge_e": 0.01}, "neighbours_ang": "2 Rh at 2.654, 3 Rh at 2.661, 3 Rh at 2.664, 2 Rh at 2.668, 2 Rh at 2.675", "move_off_the_site_ang": 0.01, "bader_charge_e": 0.28, "moment_muB": 0.9, "segregation_on_the_coarser_mesh_eV": -0.035}}, {"height_ang": -5.52, "segregation_energy_eV": {"r2SCAN": 0.015}, "r2SCAN": {"without_the_guest": {"neighbours_ang": "12 Rh at 2.687", "bader_charge_e": 0.0}, "neighbours_ang": "10 Rh at 2.668, 2 Rh at 2.671", "move_off_the_site_ang": 0.0, "bader_charge_e": 0.26, "moment_muB": 0.84, "segregation_on_the_coarser_mesh_eV": 0.013}}, {"height_ang": -7.71, "segregation_energy_eV": {"r2SCAN": 0.006}, "r2SCAN": {"without_the_guest": {"neighbours_ang": "12 Rh at 2.688", "bader_charge_e": 0.0}, "neighbours_ang": "9 Rh at 2.669, 3 Rh at 2.671", "move_off_the_site_ang": 0.0, "bader_charge_e": 0.26, "moment_muB": 0.84, "segregation_on_the_coarser_mesh_eV": 0.006}}, {"height_ang": -9.91, "role": "the reference", "stands_at_eV": 0.0, "r2SCAN": {"without_the_guest": {"neighbours_ang": "12 Rh at 2.688", "bader_charge_e": 0.0}, "neighbours_ang": "10 Rh at 2.669, 2 Rh at 2.671", "move_off_the_site_ang": 0.0, "bader_charge_e": 0.26, "moment_muB": 0.85}}], "change_in_the_fault's_energy_for_each_percent_of_those_sites_mJ_per_m2": {"about": "It's an estimate for dilute guests spread at random, with no segregation. One part sums the energies on the 6 atomic planes of Rh nearest the fault, and is uncertain by about 0.9, from the reference alone. The other is from the fault's own stress, as each per cent changes the lattice by −0.057%, taken as alike along all axes.", "r2SCAN": -3.5, "its_parts": {"from_the_sites": -3.7, "from_the_lattice": 0.2}}, "relaxation_volume_at_the_reference_from_the_cell's_pressure_r2SCAN_ang3": -2.4, "clean_fault_r2SCAN": {"energy_mJ_per_m2": 496, "expansion_along_the_normal_ang": 0.06, "volume_for_each_site_ang3": 13.77}, "perfect_crystal_r2SCAN": {"space_group": "Fm-3m (225)", "unstrained_cell_to_which_the_indices_refer": {"a_ang": 3.801, "b_ang": 3.801, "c_ang": 3.801, "alpha": 90.0, "beta": 90.0, "gamma": 90.0}, "bulk_modulus_at_fixed_shape_and_sites_GPa": 281}, "structures_r2SCAN": {"about": "The atoms are those nearest the guest, in Å from it, with z along the fault's normal.", "cell_ang": [[8.063, -4.655, 0.0], [0.0, 9.311, 0.0], [-0.591, 1.21, 22.007]], "at_a_height_of_-1.14_ang": ["Ni 0.000 0.000 0.000", "Rh 0.728 -1.115 2.252", "Rh -0.601 1.188 2.253", "Rh 1.309 2.294 0.016", "Rh 2.641 -0.013 0.016", "Rh -0.020 1.530 -2.160", "Rh 1.315 -0.782 -2.160", "Rh -1.340 -2.309 0.010", "Rh -2.670 -0.007 0.009", "Rh -1.354 -0.781 -2.177", "Rh 1.317 -2.336 -0.001", "Rh -1.364 2.309 -0.002", "Rh -1.950 -1.126 2.282", "Rh 2.081 1.201 2.288", "Rh 2.667 1.540 -2.165", "Rh -0.016 -3.110 -2.170", "Rh -2.702 1.542 -2.170", "Rh -0.608 -3.456 2.285", "Rh -3.298 1.202 2.284", "Rh 0.735 3.530 2.285", "Rh 3.424 -1.128 2.286", "Rh -0.607 -0.350 4.456", "Rh 1.327 0.766 -4.361", "Rh 4.013 -0.785 -2.166", "Rh -1.949 3.525 2.283", "Rh 2.079 -3.451 2.284", "Rh -1.360 0.766 -4.363", "Rh -0.016 -1.561 -4.364", "Rh 4.014 2.317 0.017", "Rh -1.358 3.872 -2.171"], "at_the_reference": ["Ni 0.000 0.000 0.000", "Rh -1.334 -2.309 0.000", "Rh 1.334 -2.309 0.001", "Rh 1.334 2.311 0.000", "Rh 2.668 0.001 0.000", "Rh -2.668 0.001 0.000", "Rh 1.335 -0.769 -2.180", "Rh -1.334 2.311 0.000", "Rh 0.000 -1.540 2.181", "Rh -1.335 -0.770 -2.180", "Rh 0.000 1.542 -2.180", "Rh 1.335 0.772 2.181", "Rh -1.334 0.772 2.181", "Rh 0.000 -3.099 -2.189", "Rh -2.685 -1.549 2.190", "Rh 2.684 -1.549 2.190", "Rh -2.684 1.551 -2.189", "Rh 2.685 1.551 -2.189", "Rh 0.000 3.101 2.190", "Rh 1.343 0.776 -4.386", "Rh -2.688 -3.100 -2.191", "Rh 0.000 -1.549 -4.386", "Rh 2.689 -3.101 -2.190", "Rh -1.343 0.776 -4.386", "Rh 4.031 -0.777 -2.190", "Rh -1.342 -0.774 4.387", "Rh 1.342 -3.879 2.191", "Rh 1.343 -0.774 4.387", "Rh -4.030 0.779 2.190", "Rh -2.689 3.102 2.191"]}, "notes_on_the_results": {"doubts": ["In PBEsol the largest moments at the main sites are 0, 0 and 0 μB, unlike r²SCAN's, so its energies are of another magnetic state.", "In RPBE the largest moments at the main sites are 0, 0 and 0 μB, unlike r²SCAN's, so its energies are of another magnetic state."]}, "run_times": ["r²SCAN relaxation of the perfect crystal, in the DFT code (1 atoms): 13 s on 8 vCPUs (AMD EPYC).", "r²SCAN single points of the perfect crystal, in the DFT code (10 atoms): 175 s on 8 vCPUs (AMD EPYC).", "r²SCAN relaxations and single points along a slip, in the DFT code, 2 runs (10 atoms): 179 to 1,861 s each on 16 vCPUs (AMD EPYC).", "a search of a guest's sites and forms on the learned potential PET-MAD (120 atoms): 55 s on 16 vCPUs (Intel Xeon).", "r²SCAN runs of the wide cell without a guest, in the DFT code, 2 runs (120 atoms): 215 to 1,125 s each on 16 vCPUs (AMD EPYC).", "r²SCAN relaxation and single point of a guest at one site, in the DFT code, 5 runs (120 atoms): 4,478 to 12,739 s each on 32 vCPUs (AMD EPYC, Intel Xeon).", "PBEsol search for the perfect crystal's volume, in the DFT code (1 atoms): 7 s on 8 vCPUs (AMD EPYC).", "PBEsol single points on r²SCAN's structures, in the DFT code, 3 runs (120 atoms): 704 to 2,153 s each on 32 vCPUs (AMD EPYC, AMD EPYC 9755, Intel Xeon).", "RPBE search for the perfect crystal's volume, in the DFT code (1 atoms): 8 s on 8 vCPUs (AMD EPYC).", "RPBE single points on r²SCAN's structures, in the DFT code, 3 runs (120 atoms): 1,197 to 3,353 s each on 32 vCPUs (AMD EPYC, AMD EPYC 9755, Intel Xeon)."]}